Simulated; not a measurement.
{"material": "amorphous Al₅₂Si₂₄Ta₂₄ oxide", "family": "silicate, aluminate and oxynitride glasses", "design": {"Al": 52, "Mg": 0, "Sr": 0, "La": 0, "Y": 0, "Sc": 0, "Ta": 24, "Ti": 0, "nitrogen": 0}, "nominal_atomic_percent": {"Al": 18.18, "Si": 8.39, "Ta": 8.39, "O": 65.03}, "method": "One small cell of this glass, which a learned potential quenched from the melt. r²SCAN in the DFT code relaxed the atoms without spin, in a cell whose volume the potential had set, and HSE06 was run on the result. A gap lies between a cell's highest filled and lowest empty levels at Γ, so tail and defect states count. The formation energy is from the elements' crystals and O₂ and N₂ molecules, with no correction. The quench is many orders of magnitude faster than any real melt's, and the glass has no hydrogen or pores, so a deposited film may be denser or lighter. This composition may crystallise or unmix when it is really melted.", "check_against_measurements": "None of these values has been checked against measurements.", "atoms_in_the_cell": {"Al": 15, "O": 54, "Si": 7, "Ta": 7}, "shows_crystalline_order": false, "formation_energy_ev_per_atom": -3.024, "r2scan_gap_ev": 4.037, "hse06_gap_ev": 5.196, "relaxation": {"converged": true, "steps": 14, "energy_change_ev": -0.272, "largest_force_left_ev_per_angstrom": 0.032}, "structure_from_the_learned_potential": {"cubic_cell_side_angstrom": 10.451, "positions_angstrom": {"Al": [[0.138, 9.726, 6.736], [7.893, 0.361, 8.352], [3.193, 4.229, 1.026], [8.128, 7.923, 9.816], [8.127, 2.931, 6.15], [4.908, 8.154, 4.194], [1.569, 2.334, 10.123], [4.085, 1.198, 10.404], [1.868, 0.563, 1.982], [9.659, 0.066, 0.451], [3.409, 9.166, 10.443], [4.275, 0.192, 5.097], [0.0, 6.292, 4.008], [4.958, 6.434, 6.975], [7.316, 9.605, 5.929]], "O": [[4.676, 4.244, 4.179], [7.621, 7.872, 5.76], [0.702, 9.253, 5.159], [1.194, 5.088, 7.891], [7.178, 7.058, 0.577], [2.586, 4.842, 2.526], [0.977, 6.791, 9.926], [1.312, 9.498, 2.63], [8.831, 10.016, 7.053], [9.455, 2.57, 5.052], [9.668, 6.066, 5.536], [3.793, 5.264, 7.536], [8.687, 4.274, 7.238], [8.499, 1.082, 9.981], [8.973, 2.22, 2.066], [7.976, 2.029, 7.684], [4.385, 7.804, 0.343], [5.785, 1.459, 0.322], [8.565, 9.849, 1.682], [1.624, 7.124, 3.927], [2.167, 5.021, 5.455], [6.495, 5.632, 6.764], [4.673, 1.569, 4.128], [10.392, 4.673, 3.263], [6.704, 2.911, 5.228], [4.535, 10.058, 9.364], [6.357, 2.955, 2.609], [9.714, 8.856, 10.065], [3.321, 9.248, 4.284], [8.492, 6.96, 8.431], [1.795, 4.271, 10.316], [0.151, 2.576, 9.083], [8.153, 10.098, 4.418], [7.103, 9.289, 9.348], [0.728, 0.986, 0.648], [2.448, 2.958, 6.953], [4.391, 6.871, 5.343], [5.201, 7.899, 7.928], [3.121, 2.495, 0.8], [4.259, 6.951, 2.924], [3.607, 0.606, 6.622], [2.813, 1.544, 9.042], [1.849, 9.164, 9.84], [5.643, 9.514, 5.091], [9.389, 7.42, 3.144], [0.487, 8.332, 7.739], [4.759, 5.075, 0.861], [1.033, 0.686, 7.237], [3.372, 0.037, 1.152], [6.354, 8.032, 2.933], [6.353, 10.344, 7.371], [7.555, 3.61, 10.3], [9.724, 4.908, 9.717], [1.323, 1.857, 3.123]], "Si": [[1.709, 8.801, 4.013], [0.818, 5.278, 9.442], [0.671, 8.262, 9.308], [5.592, 2.876, 4.088], [2.456, 4.567, 7.007], [2.454, 1.387, 7.404], [5.668, 9.318, 8.472]], "Ta": [[8.226, 6.338, 6.709], [8.936, 3.332, 8.93], [7.248, 2.282, 1.091], [3.327, 5.565, 4.055], [8.144, 8.78, 3.135], [10.209, 2.84, 3.39], [5.46, 6.751, 1.33]]}}, "structure_relaxed_by_dft": {"cubic_cell_side_angstrom": 10.451, "positions_angstrom": {"Al": [[0.098, 9.753, 6.69], [7.884, 0.379, 8.232], [3.272, 4.295, 0.985], [8.136, 8.001, 9.858], [8.158, 2.992, 6.184], [4.824, 8.149, 4.234], [1.651, 2.381, 10.117], [4.142, 1.212, 10.379], [1.879, 0.563, 2.006], [9.733, 0.128, 0.378], [3.41, 9.196, 10.403], [4.225, 0.179, 5.132], [10.361, 6.336, 4.012], [4.955, 6.393, 6.981], [7.269, 9.567, 5.856]], "O": [[4.744, 4.246, 4.076], [7.486, 7.871, 6.138], [0.672, 9.316, 5.122], [1.151, 5.091, 7.862], [7.288, 7.439, 0.858], [2.62, 4.837, 2.492], [0.949, 6.786, 9.884], [1.301, 9.476, 2.582], [8.794, 10.11, 6.875], [9.503, 2.574, 5.109], [9.486, 6.112, 5.492], [3.75, 5.263, 7.547], [8.742, 4.267, 7.345], [8.633, 1.112, 9.823], [9.112, 2.29, 2.153], [7.944, 2.061, 7.676], [4.431, 7.859, 0.35], [5.85, 1.386, 0.288], [8.38, 10.23, 1.54], [1.572, 7.117, 3.963], [2.201, 4.914, 5.421], [6.477, 5.539, 6.823], [4.631, 1.586, 4.211], [10.426, 4.707, 3.299], [6.748, 2.937, 5.212], [4.554, 10.054, 9.334], [6.407, 2.699, 2.617], [9.747, 8.888, 10.126], [3.273, 9.241, 4.283], [8.47, 6.884, 8.614], [1.855, 4.305, 10.275], [0.243, 2.584, 9.051], [8.04, 9.768, 4.229], [7.135, 9.32, 9.248], [0.795, 1.024, 0.64], [2.432, 2.932, 6.993], [4.398, 6.805, 5.325], [5.155, 7.893, 7.919], [3.24, 2.561, 0.76], [4.163, 6.998, 2.891], [3.537, 0.544, 6.645], [2.838, 1.521, 9.055], [1.873, 9.138, 9.743], [5.585, 9.506, 5.088], [9.362, 7.482, 3.032], [0.336, 8.355, 7.731], [4.845, 5.178, 0.909], [0.992, 0.662, 7.3], [3.379, 0.06, 1.123], [6.284, 7.975, 3.045], [6.324, 10.369, 7.308], [7.659, 3.416, 0.028], [9.737, 4.82, 9.793], [1.392, 1.86, 3.149]], "Si": [[1.665, 8.789, 4.002], [0.79, 5.257, 9.426], [0.652, 8.253, 9.272], [5.622, 2.835, 4.087], [2.423, 4.541, 7.01], [2.417, 1.361, 7.433], [5.671, 9.318, 8.399]], "Ta": [[8.178, 6.317, 6.85], [8.978, 3.221, 9.008], [7.363, 1.993, 1.163], [3.339, 5.514, 4.048], [8.059, 8.731, 2.756], [10.293, 2.874, 3.472], [5.453, 6.863, 1.429]]}}, "run_times": ["a learned potential's quench at 7 K/ps in LAMMPS, 4 melts to a run, 4 runs (398 to 400 atoms): 2,539 to 4,233 s each on 4 vCPUs (AMD EPYC, Intel Xeon).", "a learned potential's quench of 6 small cells in LAMMPS (83 atoms): 200 s on 4 vCPUs (AMD EPYC).", "r²SCAN relaxation, 6 runs (80 to 83 atoms): 29 to 64 s each on 16 vCPUs (AMD EPYC).", "r²SCAN single point, 6 runs (80 to 83 atoms): 6 to 12 s each on 16 vCPUs (AMD EPYC).", "HSE06 single point, 6 runs (80 to 83 atoms): 14 to 22 s each on 16 vCPUs (AMD EPYC)."]}